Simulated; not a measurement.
{"series": "Adsorption of H2S and the thiols, RSH, on bare NiSi(010), in the setting Pnma, whose b is the shortest axis", "what_changes": "the group R", "about": "These values are gathered from the members' own records, and the series may have further members that aren't given here. A pair of members is compared in the methods that have both. The methods disagree on it if two put it in opposite orders, each by more than any stated margin, and it's otherwise too close to tell if one is within that margin. Signs are counted likewise. A percentage is null where the mean size is within the margin. Agreement between methods doesn't show that they're right.", "quantities": [{"quantity": "adsorption energy, in eV", "methods_and_checks": ["Plane-wave PAW DFT, with one adsorbate in a periodic slab's cell. A learned potential proposed the poses, r²SCAN+rVV10 relaxed the best, and the other functionals took its lowest structure, which they relaxed again on metals and left as it was elsewhere, so another form may be lower in them. Each value is for the lowest structure found in which the adsorbate stays whole, counted from the clean slab and the free adsorbate, and is negative for binding. A member that reacted in every start, or in effect in its lowest structure, is missing. Reactions weren't searched for and no barrier was calculated, so a member with no remark on a lower product may be only metastable too. Members can also differ in their cell, as each one's coverage shows, and unlike surfaces in their slab's thickness and in how fully they're ended."], "members": [{"member": "H2S", "note": "0.9 per nm²; S bonded to the surface's Ni at 2.17 Å, with 2 Ni–Si and 1 Si–Si bonds of the slab opened; counted from a metastable form of the clean slab; the search also met a lower product of a reaction, at -2.02 eV in r²SCAN+rVV10; its class is unchecked against measurements", "r²SCAN+rVV10": -1.12, "vdW-DF2": -0.12, "RPBE": -0.41}, {"member": "MeSH", "note": "0.9 per nm²; S bonded to the surface's Ni at 2.26 Å; counted from a metastable form of the clean slab; the search also met a lower product of a reaction, at -2.26 eV in r²SCAN+rVV10; its class is unchecked against measurements; its own record has a doubt", "r²SCAN+rVV10": -1.11, "rev-vdW-DF2": -0.95, "vdW-DF2": -0.52, "RPBE": -0.43}, {"member": "EtSH", "note": "0.9 per nm²; S bonded to the surface's Ni at 2.25 Å; counted from a metastable form of the clean slab; the search also met a lower product of a reaction, at -2.36 eV in r²SCAN+rVV10; its class is unchecked against measurements", "r²SCAN+rVV10": -1.2, "rev-vdW-DF2": -1.0, "vdW-DF2": -0.6}, {"member": "BuSH", "note": "0.9 per nm²; S bonded to the surface's Ni at 2.25 Å; counted from a metastable form of the clean slab; the search also met a lower product of a reaction, at -2.46 eV in r²SCAN+rVV10; its class is unchecked against measurements; its own record has a doubt", "r²SCAN+rVV10": -1.36, "rev-vdW-DF2": -1.18, "vdW-DF2": -0.67}], "agreement": {"margin": 0.05, "all methods": {"on_each_member's_sign": {"agree": 4, "disagree": 0}, "on_each_pair's_order": {"agree": 4, "disagree": 0, "too_close_to_tell": 2}}, "vdW-DF2 against r²SCAN+rVV10": {"on_each_member's_sign": {"agree": 4, "disagree": 0}, "on_each_pair's_order": {"agree": 5, "disagree": 0, "too_close_to_tell": 1}, "mean_difference": 0.72, "mean_absolute_difference_as_percent_of_the_mean_size": 60.1, "mean_absolute_difference_in_changes_between_members_as_percent_of_their_mean_size": 159.0}, "rev-vdW-DF2 against r²SCAN+rVV10": {"on_each_member's_sign": {"agree": 3, "disagree": 0}, "on_each_pair's_order": {"agree": 2, "disagree": 0, "too_close_to_tell": 1}, "mean_difference": 0.18, "mean_absolute_difference_as_percent_of_the_mean_size": 14.7, "mean_absolute_difference_in_changes_between_members_as_percent_of_their_mean_size": 16.0}, "RPBE against r²SCAN+rVV10": {"on_each_member's_sign": {"agree": 2, "disagree": 0}, "on_each_pair's_order": {"agree": 0, "disagree": 0, "too_close_to_tell": 1}, "mean_difference": 0.695, "mean_absolute_difference_as_percent_of_the_mean_size": 62.3, "mean_absolute_difference_in_changes_between_members_as_percent_of_their_mean_size": null}}}]}